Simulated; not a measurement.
{"property": "local vibrational modes of a defect", "host": "zinc-blende GaP", "formula": "GaP", "defect": "Si on a site of Ga paired with a vacancy of Ga", "symbol": "Si_Ga–v_Ga", "charge": "-1", "method": "Plane-wave PAW DFT in VASP 6.6.1, in the meta-GGA r²SCAN, was to relax the defect in a supercell, of 64 sites with a 2×2×2 k-mesh, and find its modes by finite displacements. The form and spin that it starts from were the lowest at this charge in HSE06, in a search of many sites, shapes and spins in our DFT code, on an earlier build, in which this charge is stable for some Fermi levels. That leaves out states whose carrier spreads into the host's bands. Such a search misses a lower form in about 4% of cases.", "no_result_in_r²SCAN_in_that_cell": "Its highest filled level and its lowest empty one nearly coincide. So it has no wavenumbers here, which doesn't show that the real defect lacks local modes.", "run_times": ["r²SCAN relaxation, force constants and local modes, in VASP, with no result: 1,518 s on 32 vCPUs (Intel Xeon)."]}